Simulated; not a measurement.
{"formula": "Hg5At2", "space_group": "C2/m", "property": "orbital make-up of the electronic states", "method": {"name": "r²SCAN+rVV10, with Löwdin's projections of the states", "program": "our DFT code", "known_error": "In our tests on 61 crystals, our DFT code and VASP agreed within 0.05 eV on a centre and 1 point on a share nine times in ten, but another choice of orbitals often changes a share by 10 to 60% of itself, and typically moves a centre by 0.1 eV, or by 0.3 for an early metal's d and 0.7 for a metal's p."}, "notes": ["Our DFT code projects the states on free atoms' orbitals, made orthogonal by Löwdin's method, and our own script averages over energy, so counts and shares are approximate.", "A shell's centre is the mean energy of the middle 80% of its filled states, over all its element's atoms, and its marks are the means around their 10% and 90% points. Its count includes its share of the bonds, so a formally empty shell has one too.", "Energies are from the valence-band top, and states are counted down to −17 eV. A shell may have gaps between its marks, so its centre is a mean and needn't be a level. Weight in a distant band can pull a mark far out, and the centre too.", "The shares of the highest filled and the lowest empty state are means over any states that are degenerate with them. Those within 0.3 eV can differ, since a flatter band nearby can outweigh that state.", "These states are calculated without spin–orbit coupling, which would split At 6p and Hg 5d, and could mix or swap the make-up of the band edges.", "The remaining notes are on the crystal's structure and ground state.", "Nearly all the compounds of At from which the hull is built are copies of like elements' compounds, so a missing competing phase is likelier than usual.", "Spin–orbit coupling, left out unless a result names it, is strong in At. In our r²SCAN tests it raised four astatides' formation energies by 0.2 eV per At atom, lowered KAtF₄'s by as much, and narrowed the astatides' gaps by up to 0.9 eV.", "The ground state's two gaps alone don't show whether spin–orbit coupling has inverted the bands.", "Without spin–orbit coupling, a narrow gap in r²SCAN+rVV10 of a compound of Sb, Te, Hg or Tl can be too wide as well as too narrow.", "With spin–orbit coupling a gap in r²SCAN+rVV10 is usually too narrow, unless the bands are inverted, so it needn't be nearer the real one than the gap without."], "caution": "Some of these results are doubtful; see the notes after them.", "values": {"filled_shells": {"Hg 5d": {"electrons_per_atom": 10.0, "centre_eV": -6.01, "lower_mark_eV": -7.1, "upper_mark_eV": -5.3}, "At 6p": {"electrons_per_atom": 5.5, "centre_eV": -1.88, "lower_mark_eV": -4.6, "upper_mark_eV": -0.6}}, "shares_within_0.3_eV_of_the_valence_band_top_percent": {"At 6p": 32, "Hg 5d": 4, "the rest": 64}, "shares_within_0.3_eV_of_the_conduction_band_bottom_percent": {"At 6p": 30, "Hg 5d": 4, "the rest": 66}, "shares_of_the_highest_filled_state_percent": {"At 6p": 24, "Hg 5d": 3, "the rest": 73}, "shares_of_the_lowest_empty_state_percent": {"At 6p": 3, "the rest": 97}}, "structure": {"cell": {"a": 11.663, "b": 6.749, "c": 6.957, "beta": 124.8}, "sites": [["Hg", "2a", 0, 0, 0], ["Hg", "4e", 0.25, 0.25, 0], ["Hg", "4i", 0.1258, 0, 0.5405], ["At", "4i", 0.3962, 0, 0.6298]], "relaxed_in": "r²SCAN+rVV10", "starting_structure": "a guess, made by putting other elements into another crystal's structure, with its cell estimated from like compounds, by learned potentials and a fit to DFT's volumes"}, "ground_state": {"method": "r²SCAN+rVV10", "program": "our DFT code", "energy_above_hull_meV_per_atom": 9, "magnetic_order": "none"}, "notes_on_the_results": {"notes": ["The rest of the states lies in shells that aren't named, such as most elements' outer s, or in no orbital, as between the atoms. At the valence-band top and conduction-band bottom it is so large that the named shells are a poor description. Most metals' empty p shells aren't projected on, so their neighbours' counts and shares take in part of that weight."]}, "run_times": {"this_property": ["Our DFT code, r²SCAN+rVV10 single point with density of states (7 atoms, 6×6×6 k-mesh, 12×12×12 k-mesh for the density of states): 72 s on 16 vCPUs (Intel Xeon)."]}}